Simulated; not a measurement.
{"material": "P-4m2 InGaAs₂(001) [zincblende (100)] on I4/mcm RbN₃(112)", "family": "junctions of semiconductors and insulators", "design": {"substrate": "RbN3", "film": "InGaAs2", "fit": 1}, "method": "One abrupt interface between two stoichiometric slabs in vacuum, at 0 K, with the film strained to the substrate. Indices are on the axes of each space group's standard setting. Each crystal was relaxed beforehand in r²SCAN+rVV10 in VASP. The learned potential PET-MAD ranked its faces and endings, and with D3 chose the arrangement, and but for magnetic metals and some other magnets set the film's thinning and inner displacements and each slab's far face, which DFT holds as they are. r²SCAN+rVV10 in our DFT code (PAW, 480 eV, dipole correction) relaxed up to 6 Å on each side of the interface, and the same atoms of each slab alone, for up to three pairs of endings. The values are those of the pair with the highest work of separation less the cost of its two cuts, which is the potential's less what the bare slabs gain in DFT. Band edges are those of the unstrained bulk crystals in HSE06, plus any spin–orbit shift from r²SCAN in VASP, lined up by the atoms' potentials in each slab's middle, and followed to the interface along any field there.", "check_against_measurements": {"summary": "The valence offsets were compared with published measurements on 103 pairs, whatever face was measured, and the conduction offsets on 40, many of them derived from measured gaps. They were 0.91 and 0.93 eV off (root mean square). Half of the valence offsets were within 0.38 eV, but 19 missed by over 1 eV, and the worst by 3.9 eV. Sorted afterwards, those with a face that is said to be made neutral by a partly filled plane, or with a warning of a field, did no better than predicting no change, and those with a gap of over 6 eV were about 1.2 eV off. The work and the dipole are unchecked. About a fifth of the library was added after this comparison: most of its magnets, ordered alloys and semimetals, every crystal of over 24 atoms, and those with Pr, Nd or a noble gas.", "properties": {"valence offset": {"bar": "missed, with a mean error in a change of 0.92 eV, against a bar of 0.35 and 1.76 for predicting no change", "least_change_taken_as_resolved": "0.95 eV"}, "conduction offset": {"bar": "missed, with a mean error in a change of 0.70 eV, against a bar of 0.35 and 1.42 for predicting no change", "least_change_taken_as_resolved": "0.95 eV"}}}, "warnings": ["Under this face, InGaAs₂'s ordered cell has planes with unlike shares of In and Ga, where a random alloy's are alike. So its bare levels and the values belong to this ordering and ending, and needn't be the alloy's.", "InGaAs₂ is a small ordered cell, which stands for a crystal whose mixed atoms are usually disordered. Its gap and band edges may differ from a random one's by a few tenths of an eV.", "Nothing tests how far the two crystals would react in time, or whether this interface could be grown. Other faces, endings or oxygen contents can give very different values."], "caution": "Some of these results are doubtful; see the notes after them.", "substrate": {"formula": "RbN3", "space_group": "I4/mcm", "lattice_lengths_A": [6.255, 6.255, 7.357], "face": "(112)", "cells_in_the_ending": 1, "outer_planes_before_relaxing": "N, Rb₂N₄ at 0.8 Å, N at 1.5 Å, N at 2.8 Å", "on_the_relaxed_bare_face": "each element's outermost atom lies at a depth of 0.0 Å for N and 0.5 Å for Rb", "hse06_gap_eV": 5.56, "r2scan_rvv10_gap_without_spin_orbit_coupling_eV": 4.67, "spin_orbit_coupling_included": true, "bare_ionisation_energy_eV": 5.43, "bare_electron_affinity_eV": -0.13}, "film": {"formula": "InGaAs2", "space_group": "P-4m2", "lattice_lengths_A": [4.129, 4.129, 5.929], "face": "(001)", "cells_in_the_ending": 2, "outer_planes_before_relaxing": "Ga, As₂ at 1.4 Å, In₂ at 3.0 Å", "on_the_relaxed_bare_face": "each element's outermost atom lies at a depth of 0.0 Å for Ga, 0.0 Å for As and 1.7 Å for In", "note": "The lattice lengths are the unstrained crystal's, and the bare levels the strained film's.", "hse06_gap_eV": 0.56, "r2scan_rvv10_gap_without_spin_orbit_coupling_eV": 0.33, "spin_orbit_coupling_included": true, "bare_ionisation_energy_eV": 4.88, "bare_electron_affinity_eV": 4.32}, "fit": "6 cells of InGaAs₂(001) on 2 of RbN₃(112), with [1-10] along [11-1], in 101.8 Å² and 208 atoms; the film is strained by +1.0% and −1.5% in the plane and +0.3% along its normal", "values": {"valence_offset_eV": 2.61, "conduction_offset_eV": -2.39, "work_of_separation_J_per_m2": 0.47, "shortest_distance_across_A": 2.17, "interface_dipole_eV": 2.07, "alignment": "straddling (type I), with the lower conduction edge in InGaAs₂ and the higher valence edge in InGaAs₂"}, "standard_errors": {}, "definitions": {"valence_offset_eV": "The film's valence edge less the substrate's.", "conduction_offset_eV": "The film's conduction edge less the substrate's.", "work_of_separation_J_per_m2": "The energy to part the interface into two relaxed slabs, with the film still strained.", "shortest_distance_across_A": "The shortest distance between an atom of the substrate and one of the film.", "interface_dipole_eV": "How far joining raises the film's levels against the substrate's, from where a common vacuum level puts them."}, "search": ["the learned potential PET-MAD, with D3's dispersion, relaxed 32 placings of 2 pairs of endings, and has a work of separation of 0.52 J/m² for this one", "RbN₃ ends, before relaxing and in one cell of its face, in N, Rb₂N₄ at 0.8 Å, N at 1.5 Å, N at 2.8 Å", "InGaAs₂(001) is made neutral by a partly filled outer plane, and ends, before relaxing and in 2 cells of its face, in Ga, As₂ at 1.4 Å, In₂ at 3.0 Å", "InGaAs₂'s indices are on its ordered cell's axes, and its (001) is the (100) face of its parent zincblende"], "other_endings": ["in the same DFT with InGaAs₂ ending in In, As₂ at 1.6 Å, Ga₂ at 3.0 Å, which ranks 0.02 J/m² behind: valence offset +2.77 eV, conduction offset −2.23 eV, dipole +1.87 eV and work of separation 0.49 J/m², with a bare ionisation energy of 4.52 eV for InGaAs₂ and In–N nearest across (its joined cell's furthest atom, of In, moved 1.01 Å)"], "bonding": "shortest distance across 2.17 Å (Ga–N, the film's atom first); contacts within 1.17 times their covalent radii and 0.7 Å of both atoms' shortest: Ga–N 2.9 per nm² at 2.17–2.22 Å, As–Rb 6.9 per nm² at 3.37–3.88 Å", "structure": {"cell_A": [[5.753, 0.0, 0.0], [0.0, 17.692, 0.0], [0.0, 0.0, 56.0]], "symbols": "N Rb Rb N N N N N N Rb Rb N N N N N N Rb Rb N N N N N N Rb Rb N N N N N N Rb Rb N N N N N N Rb Rb N N N N N N Rb Rb N N N N N N Rb Rb N N N N N N Rb Rb N N N N N N Rb Rb N N N N N N Rb Rb N N N N N N Rb Rb N N N N N N Rb Rb N N N N N N Rb Rb N N N N N Ga As As In In As As Ga Ga As As In In As As Ga Ga As As In In As As Ga Ga As As In In As As Ga Ga As As In In As As Ga Ga As As In In As As Ga Ga As As In In As As Ga Ga As As In In As As Ga Ga As As In In As As Ga Ga As As In In As As Ga Ga As As In In As As Ga Ga As As In In As As Ga", "substrate_atoms": 112, "positions_from_the_learned_potential_A": [[0.12, 6.64, 7.04], [1.95, 17.66, 7.47], [1.95, 4.46, 7.46], [4.86, 6.64, 7.61], [4.84, 2.22, 7.56], [4.84, 1.04, 7.56], [4.85, 3.39, 7.54], [3.83, 6.64, 8.2], [2.27, 2.22, 9.47], [4.3, 4.43, 10.34], [4.29, 17.69, 10.34], [1.41, 2.22, 10.28], [1.42, 6.63, 10.31], [1.42, 5.46, 10.32], [1.42, 7.81, 10.31], [0.55, 2.22, 11.08], [4.71, 6.63, 12.44], [0.92, -0.0, 13.19], [0.92, 4.42, 13.19], [3.8, 6.63, 13.19], [3.8, 2.21, 13.19], [3.8, 1.03, 13.19], [3.8, 3.39, 13.19], [2.89, 6.63, 13.95], [1.31, 2.21, 15.26], [3.27, 4.42, 16.02], [3.27, -0.0, 16.02], [0.4, 2.21, 16.02], [0.4, 6.63, 16.02], [0.4, 5.45, 16.02], [0.4, 7.82, 16.02], [5.24, 2.21, 16.78], [3.66, 6.63, 18.09], [5.62, -0.0, 18.85], [5.62, 4.42, 18.85], [2.75, 6.63, 18.85], [2.75, 2.21, 18.85], [2.75, 1.03, 18.85], [2.75, 3.39, 18.85], [1.84, 6.63, 19.6], [0.22, 2.2, 21.03], [2.29, 4.4, 21.63], [2.22, 17.67, 21.71], [5.11, 2.18, 21.83], [5.18, 6.64, 21.8], [5.17, 5.46, 21.81], [5.18, 7.81, 21.8], [4.24, 2.17, 22.62], [2.69, 6.7, 23.72], [4.41, 17.54, 24.7], [4.55, 4.39, 24.68], [1.8, 6.75, 24.46], [1.5, 2.21, 24.71], [1.36, 1.1, 25.1], [1.63, 3.29, 24.31], [0.87, 6.78, 25.2], [0.12, 15.49, 7.04], [1.95, 8.81, 7.47], [1.95, 13.31, 7.46], [4.86, 15.49, 7.61], [4.84, 11.06, 7.56], [4.84, 9.88, 7.56], [4.85, 12.24, 7.54], [3.83, 15.49, 8.2], [2.27, 11.06, 9.47], [4.3, 13.28, 10.34], [4.29, 8.84, 10.34], [1.41, 11.06, 10.28], [1.42, 15.48, 10.31], [1.42, 14.3, 10.32], [1.42, 16.65, 10.31], [0.55, 11.06, 11.08], [4.71, 15.48, 12.44], [0.92, 8.85, 13.19], [0.92, 13.27, 13.19], [3.8, 15.48, 13.19], [3.8, 11.06, 13.19], [3.8, 9.87, 13.19], [3.8, 12.24, 13.19], [2.89, 15.48, 13.95], [1.31, 11.06, 15.26], [3.27, 13.27, 16.02], [3.27, 8.85, 16.02], [0.4, 11.06, 16.02], [0.4, 15.48, 16.02], [0.4, 14.3, 16.02], [0.4, 16.66, 16.02], [5.24, 11.06, 16.78], [3.66, 15.48, 18.09], [5.62, 8.85, 18.85], [5.62, 13.27, 18.85], [2.75, 15.48, 18.85], [2.75, 11.06, 18.85], [2.75, 9.87, 18.85], [2.75, 12.24, 18.85], [1.84, 15.48, 19.6], [0.24, 11.06, 20.99], [2.27, 13.26, 21.69], [2.31, 8.88, 21.62], [5.13, 11.07, 21.78], [5.12, 15.46, 21.71], [5.14, 14.28, 21.71], [5.1, 16.63, 21.71], [4.26, 11.08, 22.57], [2.72, 15.42, 23.69], [4.63, 8.95, 24.69], [4.59, 13.29, 24.64], [1.67, 15.42, 24.22], [1.77, 11.05, 24.73], [1.65, 9.98, 24.32], [1.9, 12.18, 25.11], [0.62, 15.43, 24.73], [4.34, 15.57, 48.96], [0.2, 2.14, 48.93], [2.73, 17.21, 48.93], [1.47, 3.78, 47.23], [4.34, 0.83, 47.25], [0.03, 17.06, 45.61], [2.91, 2.3, 45.61], [4.34, 15.57, 44.26], [1.47, 0.83, 44.26], [0.03, 2.31, 42.89], [2.91, 17.05, 42.89], [1.47, 3.78, 41.29], [4.34, 0.83, 41.29], [0.03, 17.05, 39.68], [2.91, 2.31, 39.68], [4.34, 15.57, 38.32], [1.47, 0.83, 38.32], [0.03, 2.31, 36.95], [2.91, 17.05, 36.95], [1.47, 3.78, 35.34], [4.34, 0.83, 35.34], [0.03, 17.05, 33.74], [2.91, 2.31, 33.74], [4.34, 15.57, 32.37], [1.47, 0.83, 32.37], [0.05, 2.31, 31.04], [2.91, 17.05, 31.02], [1.51, 3.75, 29.41], [4.36, 0.85, 29.43], [5.63, 16.92, 27.8], [3.12, 2.46, 27.74], [1.46, 0.88, 27.22], [4.34, 9.68, 48.96], [0.2, 13.94, 48.93], [2.73, 11.31, 48.93], [1.47, 15.57, 47.23], [4.34, 12.62, 47.25], [0.03, 11.16, 45.61], [2.91, 14.1, 45.61], [4.34, 9.68, 44.26], [1.47, 12.63, 44.26], [0.03, 14.1, 42.89], [2.91, 11.15, 42.89], [1.47, 15.57, 41.29], [4.34, 12.63, 41.29], [0.03, 11.15, 39.68], [2.91, 14.1, 39.68], [4.34, 9.68, 38.32], [1.47, 12.63, 38.32], [0.03, 14.1, 36.95], [2.91, 11.15, 36.95], [1.47, 15.57, 35.34], [4.34, 12.63, 35.34], [0.03, 11.15, 33.74], [2.91, 14.1, 33.74], [4.34, 9.68, 32.37], [1.47, 12.63, 32.37], [0.04, 14.1, 31.01], [2.9, 11.15, 30.99], [1.49, 15.57, 29.38], [4.34, 12.66, 29.37], [5.6, 11.05, 27.69], [3.08, 14.31, 27.7], [1.57, 12.58, 27.14], [4.34, 3.78, 48.96], [0.2, 8.04, 48.93], [2.73, 5.42, 48.93], [1.47, 9.67, 47.23], [4.34, 6.73, 47.25], [0.03, 5.26, 45.61], [2.91, 8.2, 45.61], [4.34, 3.78, 44.26], [1.47, 6.73, 44.26], [0.03, 8.2, 42.89], [2.91, 5.25, 42.89], [1.47, 9.68, 41.29], [4.34, 6.73, 41.29], [0.03, 5.25, 39.68], [2.91, 8.2, 39.68], [4.34, 3.78, 38.32], [1.47, 6.73, 38.32], [0.03, 8.2, 36.95], [2.91, 5.25, 36.95], [1.47, 9.68, 35.34], [4.34, 6.73, 35.34], [0.03, 5.25, 33.74], [2.91, 8.2, 33.74], [4.34, 3.78, 32.37], [1.47, 6.73, 32.37], [0.03, 8.22, 31.01], [2.9, 5.25, 31.04], [1.44, 9.7, 29.35], [4.3, 6.75, 29.44], [5.54, 5.01, 27.89], [2.98, 8.27, 27.71], [1.3, 6.68, 27.26]], "relaxed_positions_A": [[0.12, 6.64, 7.04], [1.95, 17.66, 7.47], [1.95, 4.46, 7.46], [4.86, 6.64, 7.61], [4.84, 2.22, 7.56], [4.84, 1.04, 7.56], [4.85, 3.39, 7.54], [3.83, 6.64, 8.2], [2.27, 2.22, 9.47], [4.3, 4.43, 10.34], [4.29, 17.69, 10.34], [1.41, 2.22, 10.28], [1.42, 6.63, 10.31], [1.42, 5.46, 10.32], [1.42, 7.81, 10.31], [0.55, 2.22, 11.08], [4.71, 6.63, 12.44], [0.92, 0.0, 13.19], [0.92, 4.42, 13.19], [3.8, 6.63, 13.19], [3.8, 2.21, 13.19], [3.8, 1.03, 13.19], [3.8, 3.39, 13.19], [2.89, 6.63, 13.95], [1.31, 2.21, 15.26], [3.27, 4.42, 16.02], [3.27, 0.0, 16.02], [0.4, 2.21, 16.02], [0.4, 6.63, 16.02], [0.4, 5.45, 16.02], [0.4, 7.82, 16.02], [5.24, 2.21, 16.78], [3.66, 6.63, 18.09], [5.62, 0.0, 18.85], [5.62, 4.42, 18.85], [2.75, 6.63, 18.85], [2.75, 2.21, 18.85], [2.75, 1.03, 18.85], [2.75, 3.39, 18.85], [1.84, 6.63, 19.6], [0.21, 2.21, 20.98], [2.28, 4.41, 21.64], [2.19, 17.68, 21.73], [5.1, 2.19, 21.77], [5.17, 6.65, 21.76], [5.16, 5.47, 21.76], [5.18, 7.83, 21.76], [4.22, 2.17, 22.57], [2.68, 6.7, 23.68], [4.38, 17.58, 24.68], [4.52, 4.41, 24.67], [1.77, 6.75, 24.4], [1.47, 2.24, 24.64], [1.33, 1.12, 25.02], [1.6, 3.34, 24.29], [0.84, 6.8, 25.14], [0.12, 15.49, 7.04], [1.95, 8.81, 7.47], [1.95, 13.31, 7.46], [4.86, 15.49, 7.61], [4.84, 11.06, 7.56], [4.84, 9.88, 7.56], [4.85, 12.24, 7.54], [3.83, 15.49, 8.2], [2.27, 11.06, 9.47], [4.3, 13.28, 10.34], [4.29, 8.84, 10.34], [1.41, 11.06, 10.28], [1.42, 15.48, 10.31], [1.42, 14.3, 10.32], [1.42, 16.65, 10.31], [0.55, 11.06, 11.08], [4.71, 15.48, 12.44], [0.92, 8.85, 13.19], [0.92, 13.27, 13.19], [3.8, 15.48, 13.19], [3.8, 11.06, 13.19], [3.8, 9.87, 13.19], [3.8, 12.24, 13.19], [2.89, 15.48, 13.95], [1.31, 11.06, 15.26], [3.27, 13.27, 16.02], [3.27, 8.85, 16.02], [0.4, 11.06, 16.02], [0.4, 15.48, 16.02], [0.4, 14.3, 16.02], [0.4, 16.66, 16.02], [5.24, 11.06, 16.78], [3.66, 15.48, 18.09], [5.62, 8.85, 18.85], [5.62, 13.27, 18.85], [2.75, 15.48, 18.85], [2.75, 11.06, 18.85], [2.75, 9.87, 18.85], [2.75, 12.24, 18.85], [1.84, 15.48, 19.6], [0.24, 11.05, 20.94], [2.26, 13.25, 21.71], [2.31, 8.87, 21.62], [5.13, 11.07, 21.74], [5.1, 15.47, 21.65], [5.13, 14.29, 21.66], [5.07, 16.64, 21.64], [4.26, 11.1, 22.54], [2.75, 15.42, 23.62], [4.61, 8.97, 24.69], [4.62, 13.32, 24.67], [1.68, 15.45, 24.13], [1.76, 11.09, 24.65], [1.63, 10.0, 24.26], [1.89, 12.2, 25.05], [0.62, 15.49, 24.62], [4.34, 15.55, 48.93], [0.2, 2.12, 48.89], [2.73, 17.19, 48.89], [1.46, 3.76, 47.19], [4.34, 0.81, 47.21], [0.02, 17.04, 45.58], [2.91, 2.28, 45.58], [4.34, 15.56, 44.22], [1.47, 0.81, 44.22], [0.03, 2.29, 42.85], [2.9, 17.03, 42.85], [1.47, 3.76, 41.25], [4.34, 0.81, 41.25], [0.03, 17.03, 39.64], [2.9, 2.29, 39.64], [4.34, 15.56, 38.28], [1.47, 0.81, 38.28], [0.03, 2.29, 36.91], [2.9, 17.03, 36.91], [1.47, 3.76, 35.3], [4.34, 0.81, 35.3], [0.03, 17.03, 33.7], [2.9, 2.29, 33.7], [4.34, 15.56, 32.33], [1.47, 0.81, 32.33], [0.04, 2.28, 30.99], [2.91, 17.04, 30.97], [1.5, 3.73, 29.39], [4.36, 0.82, 29.38], [5.64, 16.88, 27.72], [3.11, 2.45, 27.67], [1.45, 0.85, 27.22], [4.34, 9.66, 48.93], [0.2, 13.92, 48.89], [2.73, 11.29, 48.89], [1.46, 15.55, 47.19], [4.34, 12.6, 47.21], [0.02, 11.14, 45.58], [2.91, 14.08, 45.58], [4.34, 9.66, 44.22], [1.47, 12.61, 44.22], [0.03, 14.08, 42.85], [2.9, 11.13, 42.85], [1.47, 15.56, 41.25], [4.34, 12.61, 41.25], [0.03, 11.13, 39.64], [2.9, 14.08, 39.64], [4.34, 9.66, 38.28], [1.47, 12.61, 38.28], [0.03, 14.08, 36.91], [2.9, 11.13, 36.91], [1.47, 15.56, 35.3], [4.34, 12.61, 35.3], [0.03, 11.13, 33.7], [2.9, 14.08, 33.7], [4.34, 9.66, 32.33], [1.47, 12.61, 32.33], [0.03, 14.08, 30.96], [2.9, 11.13, 30.94], [1.48, 15.55, 29.37], [4.34, 12.63, 29.34], [5.61, 11.01, 27.63], [3.07, 14.28, 27.66], [1.56, 12.57, 27.16], [4.34, 3.76, 48.93], [0.2, 8.02, 48.89], [2.73, 5.4, 48.89], [1.46, 9.66, 47.19], [4.34, 6.71, 47.21], [0.02, 5.24, 45.58], [2.91, 8.18, 45.58], [4.34, 3.76, 44.22], [1.47, 6.71, 44.22], [0.03, 8.18, 42.85], [2.9, 5.24, 42.85], [1.47, 9.66, 41.25], [4.34, 6.71, 41.25], [0.03, 5.24, 39.64], [2.9, 8.18, 39.64], [4.34, 3.76, 38.28], [1.47, 6.71, 38.28], [0.03, 8.18, 36.91], [2.9, 5.24, 36.91], [1.47, 9.66, 35.3], [4.34, 6.71, 35.3], [0.03, 5.24, 33.7], [2.9, 8.18, 33.7], [4.34, 3.76, 32.33], [1.47, 6.71, 32.33], [0.03, 8.2, 30.96], [2.9, 5.23, 30.99], [1.45, 9.67, 29.32], [4.3, 6.73, 29.4], [5.56, 5.0, 27.83], [3.0, 8.25, 27.65], [1.32, 6.67, 27.26]], "largest_force_eV_per_A": 0.07}, "notes_on_the_results": {"warnings": ["InGaAs₂'s bare levels, and so the dipole, are those of its partly filled plane, and may be far from a real surface's. So may the line-up, where the crystals hardly bond.", "Alone, the slab of InGaAs₂ has rearranged, moving an atom of Ga by 1.2 Å, much as in the joined cell. Its bare levels are that slab's, and the work is measured against it."]}, "run_times": ["structure search with the learned potential PET-MAD and D3 (208 atoms): 608 s on 16 vCPUs (AMD EPYC).", "r²SCAN+rVV10 potentials and edges of a bulk crystal in our DFT code, 2 runs (4 to 8 atoms): 6 to 7 s each on 16 vCPUs (AMD EPYC).", "HSE06 band edges of a bulk crystal in our DFT code, 2 runs (4 to 8 atoms): 7 s each on 16 vCPUs (AMD EPYC).", "r²SCAN+rVV10 relaxation of a slab in our DFT code, 5 runs (96 to 208 atoms): 140 to 3,037 s each on 16 vCPUs (Intel Xeon).", "r²SCAN+rVV10 single point of a slab in our DFT code, 5 runs (96 to 208 atoms): 69 to 631 s each on 16 vCPUs (Intel Xeon)."]}